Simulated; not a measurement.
{"material": "Pm-3m ScPt(110) on P-4m2 AlInP₂(112) [zincblende (110)]", "family": "metals on semiconductors and insulators", "design": {"substrate": "AlInP2", "film": "ScPt", "fit": 1}, "method": "One abrupt interface between two stoichiometric slabs in vacuum, at 0 K, with the film strained to the substrate. Indices are on the axes of each space group's standard setting. Each crystal was relaxed beforehand in r²SCAN+rVV10 in VASP. The learned potential PET-MAD ranked its faces and endings, and with D3 chose the arrangement, and but for magnetic metals and some other magnets set the film's thinning and inner displacements and each slab's far face, which DFT holds as they are. r²SCAN+rVV10 in our DFT code (PAW, 480 eV, dipole correction) relaxed up to 6 Å on each side of the interface, and the same atoms of each slab alone, for up to three pairs of endings. The values are those of the pair with the highest work of separation less the cost of its two cuts, which is the potential's less what the bare slabs gain in DFT. Band edges are those of the unstrained bulk crystals in HSE06, plus any spin–orbit shift from r²SCAN in VASP, lined up by the atoms' potentials in each slab's middle, and followed to the interface along any field there.", "check_against_measurements": {"summary": "The barriers were compared with published measurements on 249 pairs, whatever face was measured and with a pair's two barriers related by its measured gap, and were 0.45 eV off for electrons and 0.53 for holes (root mean square), with the largest misses on wide gaps. Their differences between two substrates under one metal beat predicting none, though for electrons only narrowly without the gaps of over 5 eV, but those between two metals on one substrate didn't: they were 0.44 eV off against 0.38, though 70% of those measured at 0.2 eV or more had the right sign. The works were compared with those of 62 pairs, mostly from liquid drops on ceramics or glass and then raised by 28% (the median by which the solid metals' calculated surface energies exceed their liquids' measured surface tensions), and were 0.76 J/m² too high on average, most of all on nitrides, SiC and diamond, and their differences were worse than predicting none (1.04 against 0.54 J/m²). The dipole is unchecked. Where two metals' barriers were calculated to differ by 0.65 eV or more, the measured difference was typically a third of that, so a ranking of metals is the calculation's, and may not hold in real contacts. The 25 electron barriers that were calculated at 0.6 eV or less, with 1.5 eV or more for holes, were 0.5 eV too low on average. About a fifth of the library was added after this comparison: most of its magnets, ordered alloys and semimetals, every crystal of over 24 atoms, and those with Pr, Nd or a noble gas. Eleven electron barriers with those metals, seven of them Cr's, were then 0.77 eV off, or 0.43 without Cr on BN, which was 2.2 eV too low. Three more were stopped unfinished.", "properties": {"electron barrier": {"bar": "missed, with an error in a change of substrate of 0.63 eV, against a bar of 0.40 and 1.31 for predicting no change", "least_change_taken_as_resolved": "0.65 eV"}, "hole barrier": {"bar": "missed, with an error in a change of substrate of 0.80 eV, against a bar of 0.40 and 1.71 for predicting no change", "least_change_taken_as_resolved": "0.8 eV"}}, "failed": {"a barrier's change between two metals on one substrate": "an error of 0.44 eV, against a bar of 0.40 and 0.38 for predicting no change", "work of separation": "an error in a change of 1.04 J/m², against a bar of 0.45 and 0.54 for predicting no change"}}, "known_limit": "Against measurements of liquid metals on crystals with a gap, this method's works of separation did worse than predicting no change. They are those of ideal, clean faces, and can be many times the measured ones, above all on diamond, SiC and nitrides.", "warnings": ["AlInP₂ is a small ordered cell, which stands for a crystal whose mixed atoms are usually disordered. Its gap and band edges may differ from a random one's by a few tenths of an eV.", "Nothing tests how far the two crystals would react in time, or whether this interface could be grown. Other faces, endings or oxygen contents can give very different values."], "substrate": {"formula": "AlInP2", "space_group": "P-4m2", "lattice_lengths_A": [4.0, 4.0, 5.688], "face": "(112)", "cells_in_the_ending": 1, "outer_planes_before_relaxing": "AlInP₂, AlInP₂ at 2.1 Å", "on_the_relaxed_bare_face": "each element's outermost atom lies at a depth of 0.0 Å for P, 0.7 Å for In and 0.7 Å for Al", "hse06_gap_eV": 2.19, "r2scan_rvv10_gap_without_spin_orbit_coupling_eV": 1.84, "spin_orbit_coupling_included": true, "bare_ionisation_energy_eV": 5.84, "bare_electron_affinity_eV": 3.65}, "film": {"formula": "ScPt", "space_group": "Pm-3m", "lattice_lengths_A": [3.282, 3.282, 3.282], "face": "(110)", "cells_in_the_ending": 1, "outer_planes_before_relaxing": "ScPt, ScPt at 2.3 Å", "on_the_relaxed_bare_face": "each element's outermost atom lies at a depth of 0.0 Å for Sc and 0.3 Å for Pt", "note": "The lattice lengths are the unstrained crystal's, and the bare levels the strained film's.", "bare_work_function_eV": 3.7}, "fit": "3 cells of ScPt(110) on 1 of AlInP₂(112), with [1-11] along [1-10], in 45.4 Å² and 66 atoms; the film is strained by −0.2% and −0.5% in the plane and +0.5% along its normal", "values": {"electron_barrier_eV": 0.67, "hole_barrier_eV": 1.51, "work_of_separation_J_per_m2": 2.01, "shortest_distance_across_A": 2.42, "interface_dipole_eV": -0.63}, "standard_errors": {}, "definitions": {"electron_barrier_eV": "The substrate's conduction edge less the Fermi level.", "hole_barrier_eV": "The Fermi level less the substrate's valence edge.", "work_of_separation_J_per_m2": "The energy to part the interface into two relaxed slabs, with the film still strained.", "shortest_distance_across_A": "The shortest distance between an atom of the substrate and one of the film.", "interface_dipole_eV": "How far joining raises the film's levels against the substrate's, from where a common vacuum level puts them."}, "search": ["the learned potential PET-MAD, with D3's dispersion, relaxed 32 placings, and has a work of separation of 2.05 J/m² for this one", "AlInP₂ ends, before relaxing and in one cell of its face, in AlInP₂, AlInP₂ at 2.1 Å", "ScPt ends, before relaxing and in one cell of its face, in ScPt, ScPt at 2.3 Å", "AlInP₂'s indices are on its ordered cell's axes, and its (112) is the (110) face of its parent zincblende"], "other_endings": [], "bonding": "shortest distance across 2.42 Å (Pt–P, the film's atom first); contacts within 1.17 times their covalent radii and 0.7 Å of both atoms' shortest: Pt–P 2.2 per nm² at 2.42 Å, Pt–Al 2.2 per nm² at 2.53 Å, Pt–In 2.2 per nm² at 2.66 Å, Sc–P 8.8 per nm² at 2.74–2.97 Å, Sc–In 4.4 per nm² at 2.91–3.34 Å, Sc–Al 2.2 per nm² at 3.00 Å", "structure": {"cell_A": [[5.656, 0.0, 0.0], [0.0, 8.022, 0.0], [0.0, 0.0, 40.96]], "symbols": "P In Al P P In Al P P In Al P P In Al P P In Al P P In Al P P In Al P P In Al P P In Al P Sc Pt Sc Pt Sc Pt Sc Pt Sc Pt Sc Pt Sc Pt Sc Pt Sc Pt Sc Pt Sc Pt Sc Pt Sc Pt Sc Pt Sc Pt", "substrate_atoms": 36, "positions_from_the_learned_potential_A": [[4.18, 5.84, 6.59], [5.26, 7.99, 7.27], [5.23, 3.91, 7.31], [3.98, 2.04, 6.75], [1.39, 3.85, 8.79], [2.83, 5.94, 8.76], [2.82, 1.95, 8.81], [1.42, 0.02, 8.98], [4.22, 1.86, 10.76], [5.63, 3.96, 10.91], [5.64, 7.96, 10.9], [4.2, 6.05, 10.93], [1.41, 7.88, 12.79], [2.83, 1.95, 12.88], [2.83, 5.96, 12.88], [1.41, 4.05, 12.97], [4.24, 5.88, 14.79], [5.66, 7.98, 14.88], [-0.0, 3.97, 14.88], [4.24, 2.05, 14.97], [1.41, 3.89, 16.8], [2.83, 5.98, 16.89], [2.83, 1.97, 16.89], [1.41, 0.06, 16.98], [4.22, 1.91, 18.84], [0.05, 3.95, 18.92], [5.6, 8.01, 18.83], [4.28, 6.04, 18.96], [1.45, 7.92, 20.65], [2.87, 1.98, 21.0], [2.81, 5.99, 20.8], [1.4, 4.07, 21.1], [3.99, 6.0, 22.82], [0.45, 7.7, 22.89], [5.45, 4.11, 22.91], [4.32, 1.94, 23.13], [0.53, 2.21, 34.37], [3.36, 2.2, 34.11], [2.42, 0.86, 32.01], [1.47, 3.54, 32.06], [0.53, 2.2, 29.72], [3.36, 2.2, 29.72], [2.37, 0.89, 27.45], [1.62, 3.59, 27.3], [0.54, 2.17, 25.09], [3.25, 2.4, 25.24], [2.41, 4.88, 34.37], [5.24, 4.88, 34.11], [4.3, 3.54, 32.01], [3.36, 6.21, 32.06], [2.41, 4.88, 29.72], [5.24, 4.88, 29.72], [4.35, 3.56, 27.44], [3.3, 6.2, 27.21], [2.36, 4.97, 24.84], [5.21, 4.94, 25.31], [4.3, 7.55, 34.37], [1.47, 7.55, 34.11], [0.53, 6.21, 32.01], [5.24, 0.86, 32.06], [4.3, 7.55, 29.72], [1.47, 7.55, 29.72], [0.49, 6.19, 27.49], [5.15, 0.85, 27.39], [4.04, 7.68, 24.98], [1.3, 7.53, 25.39]], "relaxed_positions_A": [[4.18, 5.84, 6.59], [5.26, 7.99, 7.27], [5.23, 3.91, 7.31], [3.98, 2.04, 6.75], [1.39, 3.85, 8.79], [2.83, 5.94, 8.76], [2.82, 1.95, 8.81], [1.42, 0.02, 8.98], [4.22, 1.86, 10.76], [5.63, 3.96, 10.91], [5.64, 7.96, 10.9], [4.2, 6.05, 10.93], [1.41, 7.88, 12.79], [2.83, 1.95, 12.88], [2.83, 5.96, 12.88], [1.41, 4.05, 12.97], [4.24, 5.88, 14.79], [5.66, 7.98, 14.88], [0.0, 3.97, 14.88], [4.24, 2.05, 14.97], [1.41, 3.89, 16.8], [2.83, 5.98, 16.89], [2.83, 1.97, 16.89], [1.41, 0.06, 16.98], [4.21, 1.9, 18.84], [0.04, 3.95, 18.92], [5.61, 8.01, 18.86], [4.27, 6.05, 18.97], [1.45, 7.93, 20.69], [2.88, 1.99, 21.01], [2.81, 6.0, 20.84], [1.4, 4.08, 21.08], [4.0, 5.98, 22.87], [0.38, 7.73, 22.9], [5.48, 4.1, 22.91], [4.31, 1.97, 23.15], [0.68, 2.12, 34.41], [3.51, 2.11, 34.15], [2.57, 0.77, 32.05], [1.63, 3.45, 32.09], [0.68, 2.11, 29.76], [3.51, 2.11, 29.76], [2.43, 0.87, 27.48], [1.6, 3.53, 27.4], [0.53, 2.19, 25.13], [3.2, 2.44, 25.25], [2.57, 4.79, 34.41], [5.4, 4.79, 34.15], [4.46, 3.45, 32.05], [3.51, 6.12, 32.09], [2.57, 4.79, 29.76], [5.4, 4.79, 29.76], [4.36, 3.56, 27.45], [3.32, 6.23, 27.26], [2.34, 5.0, 24.9], [5.18, 4.96, 25.28], [4.45, 7.46, 34.41], [1.63, 7.46, 34.15], [0.69, 6.12, 32.05], [5.4, 0.77, 32.09], [4.46, 7.46, 29.76], [1.63, 7.46, 29.76], [0.52, 6.18, 27.49], [5.18, 0.86, 27.42], [4.02, 7.69, 25.01], [1.31, 7.55, 25.39]], "largest_force_eV_per_A": 0.025}, "run_times": ["structure search with the learned potential PET-MAD and D3 (66 atoms): 164 s on 16 vCPUs (AMD EPYC).", "r²SCAN+rVV10 potentials and edges of a bulk crystal in our DFT code (4 atoms): 5 s on 16 vCPUs (AMD EPYC).", "HSE06 band edges of a bulk crystal in our DFT code (4 atoms): 7 s on 16 vCPUs (AMD EPYC).", "r²SCAN+rVV10 relaxation of a slab in our DFT code, 3 runs (30 to 66 atoms): 17 to 78 s each on 16 vCPUs (AMD EPYC, Intel Xeon).", "r²SCAN+rVV10 single point of a slab in our DFT code, 3 runs (30 to 66 atoms): 19 to 86 s each on 16 vCPUs (AMD EPYC)."]}